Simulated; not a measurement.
{"property": "segregation of a dopant, solute or vacancy to a planar fault", "host": "GaN", "host_structure": "wurtzite", "fault": "prismatic stacking fault on (1 1 -2 0), with a shift of 1/2[1 -1 0 1]", "guest": "Ca on a site of Ga, at a charge of −1", "series": ["Guests on sites of Ga at the prismatic stacking fault on (1 1 -2 0), with a shift of 1/2[1 -1 0 1] in wurtzite GaN"], "definition": "A segregation energy is that of the cell with the guest at a site, less that with it at the reference, 12.0 Å from the fault's middle. A negative one means that the fault binds the guest. The cell has a uniform background of opposite charge, and no free carriers. The record is for this charge alone, which needn't be the stable one.", "method": "r²SCAN, with plane waves and PAW, in a fixed periodic cell of 240 sites, in which the faults lie 24 Å apart and the guest 10.4 Å from its images. The learned potential PET-MAD, which knows no charge, relaxed 24 starts, with the guest or its neighbours pushed off each site. r²SCAN relaxed every atom, from each ideal site, shaken and without symmetry. The plane waves faded out smoothly about a cutoff of 510 eV, with Gaussian smearing of 0.01 eV, and energies are taken to zero width. The k-mesh was 2×2×1, shifted off Γ. The DFT code's search for lower electronic states ran on each final structure, and included magnetic ones. HSE06 and PBEsol repeated the main sites as single points on r²SCAN's structures, at 480 and 480 eV. The structures were scaled by 1.000 for PBEsol, which brings the pure host to that functional's own volume. There is no spin–orbit coupling, and no vibration or temperature. Neighbours are listed out to 2.37 Å, or to 1.22 times the nearest one's distance if that is more.", "known_errors": "No segregation energy has been checked against a measurement. Wider or longer cells moved ten guests' energies by 0.003 eV (3%) on average, and at most by 0.019. A search with about three times the starts, and harder shakes, changed one of 32 cases drawn at random by over 0.01 eV: an interstitial H, by 0.08. None of those guests had a lone pair.", "segregation_energy_on_the_site_nearest_the_fault's_middle_eV": {"r2SCAN": -0.488, "HSE06": -0.446, "PBEsol": -0.438}, "agreement": "The methods agree on the sign. They span 0.05, or 11% of their mean size.", "sites": [{"height_ang": 0.92, "segregation_energy_eV": {"r2SCAN": -0.488, "HSE06": -0.446, "PBEsol": -0.438}, "r2SCAN": {"without_the_guest": {"neighbours_ang": "1 N at 1.914, 1 N at 1.942, 1 N at 1.960, 1 N at 2.017", "bader_charge_e": 1.65}, "neighbours_ang": "1 N at 2.207, 1 N at 2.216, 1 N at 2.256, 1 N at 2.440", "move_off_the_site_ang": 0.36, "bader_charge_e": 1.46, "gap_on_a_mesh_that_misses_the_band_edges_eV": 2.75}}, {"height_ang": 2.47, "segregation_energy_eV": {"r2SCAN": 0.355, "HSE06": 0.355, "PBEsol": 0.326}, "r2SCAN": {"without_the_guest": {"neighbours_ang": "1 N at 1.902, 1 N at 1.936, 1 N at 1.945, 1 N at 1.954", "bader_charge_e": 1.68}, "neighbours_ang": "1 N at 2.157, 1 N at 2.209, 2 N at 2.224", "move_off_the_site_ang": 0.09, "bader_charge_e": 1.44, "gap_on_a_mesh_that_misses_the_band_edges_eV": 2.8}}, {"height_ang": 4.07, "segregation_energy_eV": {"r2SCAN": -0.022}, "r2SCAN": {"without_the_guest": {"neighbours_ang": "2 N at 1.945, 2 N at 1.950", "bader_charge_e": 1.67}, "neighbours_ang": "2 N at 2.220, 1 N at 2.224, 1 N at 2.244", "move_off_the_site_ang": 0.08, "bader_charge_e": 1.44, "gap_on_a_mesh_that_misses_the_band_edges_eV": 2.92}}, {"height_ang": 5.66, "segregation_energy_eV": {"r2SCAN": 0.015}, "r2SCAN": {"without_the_guest": {"neighbours_ang": "3 N at 1.945, 1 N at 1.954", "bader_charge_e": 1.67}, "neighbours_ang": "3 N at 2.220, 1 N at 2.244", "move_off_the_site_ang": 0.07, "bader_charge_e": 1.44, "gap_on_a_mesh_that_misses_the_band_edges_eV": 2.97}}, {"height_ang": -10.44, "segregation_energy_eV": {"r2SCAN": -0.002}, "r2SCAN": {"without_the_guest": {"neighbours_ang": "3 N at 1.946, 1 N at 1.953", "bader_charge_e": 1.67}, "neighbours_ang": "3 N at 2.221, 1 N at 2.244", "move_off_the_site_ang": 0.07, "bader_charge_e": 1.44, "gap_on_a_mesh_that_misses_the_band_edges_eV": 2.97}}, {"height_ang": 12.03, "role": "the reference", "stands_at_eV": 0.0, "r2SCAN": {"without_the_guest": {"neighbours_ang": "3 N at 1.946, 1 N at 1.953", "bader_charge_e": 1.67}, "neighbours_ang": "3 N at 2.221, 1 N at 2.244", "move_off_the_site_ang": 0.07, "bader_charge_e": 1.44, "gap_on_a_mesh_that_misses_the_band_edges_eV": 2.96}}], "clean_fault_r2SCAN": {"energy_mJ_per_m2": 1021, "expansion_along_the_normal_ang": 0.185, "volume_for_each_site_ang3": 11.47}, "perfect_crystal_r2SCAN": {"space_group": "P6_3mc (186)", "unstrained_cell_to_which_the_indices_refer": {"a_ang": 3.184, "b_ang": 3.184, "c_ang": 5.184, "alpha": 90.0, "beta": 90.0, "gamma": 120.0}, "bulk_modulus_at_fixed_shape_and_sites_GPa": 197, "unstrained_gap_eV": 2.37}, "structures_r2SCAN": {"about": "The atoms are those nearest the guest, in Å from it, with z along the fault's normal.", "cell_ang": [[10.369, 0.0, 0.0], [0.0, 11.029, 0.0], [-2.592, 0.0, 24.063]], "at_a_height_of_0.92_ang": ["Ca 0.000 0.000 0.000", "N 0.645 0.733 1.979", "N 0.654 -0.437 -2.072", "N -2.239 -0.262 0.077", "N 0.585 -2.368 0.014", "Ga -0.096 -2.200 -1.769", "Ga -0.094 2.446 1.754", "N 3.079 -0.271 0.082", "Ga 2.508 0.617 1.711", "Ga 2.521 -0.383 -1.843", "Ga -2.741 0.601 1.649", "N 0.537 3.221 0.098", "Ga -2.735 -0.325 -1.771", "Ga 2.471 -2.217 0.072", "Ga -0.109 -0.329 3.310", "Ga -2.713 -2.149 0.098", "Ga -0.100 0.558 -3.420", "Ga -0.106 -3.094 1.595", "N -2.054 -2.229 -1.763", "N -2.051 2.429 1.681"], "at_the_reference": ["Ca 0.000 0.000 0.000", "N 0.662 -2.119 0.000", "N 0.664 1.048 1.842", "N 0.664 1.047 -1.843", "N -2.244 -0.006 0.000", "N 3.115 -0.005 0.000", "Ga 2.545 0.938 1.639", "Ga 2.545 0.938 -1.639", "Ga 2.544 -1.896 0.000", "Ga -0.057 2.777 -1.642", "Ga -0.057 2.777 1.641", "Ga -0.058 -2.814 -1.596", "Ga -0.058 -2.814 1.595", "Ga -0.059 0.014 -3.238", "Ga -0.059 0.015 3.237", "Ga -2.699 0.913 1.593", "Ga -2.699 0.913 -1.594", "Ga -2.698 -1.845 0.000"]}, "run_times": ["r²SCAN relaxation of the perfect crystal, in the DFT code (4 atoms): 12 s on 8 vCPUs (AMD EPYC).", "a search of a boundary's structures on the learned potential PET-MAD (60 atoms): 46 s on 16 vCPUs (AMD EPYC).", "r²SCAN relaxation of a fault, with single points of it and of the perfect crystal, in the DFT code (60 atoms): 368 s on 16 vCPUs (AMD EPYC).", "a search of a guest's sites and forms on the learned potential PET-MAD (240 atoms): 128 s on 16 vCPUs (AMD EPYC).", "r²SCAN runs of the wide cell without a guest, in the DFT code, 2 runs (240 atoms): 25 to 142 s each on 16 vCPUs (AMD EPYC).", "r²SCAN relaxation and single point of a guest at one site, in the DFT code, 6 runs (240 atoms): 751 to 1,594 s each on 16 vCPUs (Intel Xeon).", "HSE06 single points on r²SCAN's structures, in the DFT code (240 atoms): 3,513 s on 32 vCPUs (AMD EPYC 9755).", "PBEsol search for the perfect crystal's volume, in the DFT code (4 atoms): 4 s on 8 vCPUs (AMD EPYC).", "PBEsol single points on r²SCAN's structures, in the DFT code, 3 runs (240 atoms): 259 to 382 s each on 16 vCPUs (Intel Xeon)."]}